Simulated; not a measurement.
{"series": "Adsorption of trimethylsilyl compounds, Me3SiX, on α-cristobalite SiO₂(101) with 4.9 F per nm², beyond DFT", "what_changes": "the group X", "about": "These values are gathered from the members' own records, and the series may have further members that aren't given here. A pair of members is compared in the methods that have both. The methods disagree on it if two put it in opposite orders, each by more than any stated margin, and it's otherwise too close to tell if one is within that margin. Signs are counted likewise. A percentage is null where the mean size is within the margin. Agreement between methods doesn't show that they're right.", "quantities": [{"quantity": "adsorption energy, in eV", "methods_and_checks": ["Plane-wave PAW DFT, with one adsorbate in a periodic slab's cell. A learned potential proposed the poses, r²SCAN+rVV10 relaxed the best, and the other functionals took its lowest structure, which they relaxed again on metals and left as it was elsewhere, so another form may be lower in them. Each value is for the lowest structure found in which the adsorbate stays whole, counted from the clean slab and the free adsorbate, and is negative for binding. A member that reacted in every start, or in effect in its lowest structure, is missing. Reactions weren't searched for and no barrier was calculated, so a member with no remark on a lower product may be only metastable too. Members can also differ in their cell, as each one's coverage shows, and unlike surfaces in their slab's thickness and in how fully they're ended. The methods beyond DFT are single points on r²SCAN+rVV10's structures. The RPA takes the whole slab and PBEsol's orbitals, and rSE adds renormalised single excitations. A CCSD(T)-corrected value is RPA+rSE's on the slab, or failing that r²SCAN+rVV10's, plus CCSD(T)'s difference from it on a capped cluster."], "members": [{"member": "SiMe3Cl", "note": "0.6 per nm²; no bond to the surface; in r²SCAN+rVV10 its class is unchecked against measurements; in CCSD(T) its class is unchecked against measurements", "CCSD(T)-corrected": -0.37, "RPA+rSE": -0.4, "RPA": -0.31, "r²SCAN+rVV10": -0.45, "rev-vdW-DF2": -0.37, "RPBE-D3": -0.39, "HSE06-D3": -0.48, "ωB97M-V": -0.47}, {"member": "SiMe3(NMe2)", "note": "0.6 per nm²; N bonded to the surface's Si at 2.07 Å; in r²SCAN+rVV10 its class is unchecked against measurements; in CCSD(T) its class is unchecked against measurements; a value beyond DFT has a doubt", "CCSD(T)-corrected": -0.43, "RPA+rSE": -0.61, "RPA": -0.32, "r²SCAN+rVV10": -0.58, "rev-vdW-DF2": -0.45, "RPBE-D3": -0.36, "HSE06-D3": -0.49, "ωB97M-V": -0.64}], "agreement": {"margin": 0.05, "all methods": {"on_each_member's_sign": {"agree": 2, "disagree": 0}, "on_each_pair's_order": {"agree": 0, "disagree": 0, "too_close_to_tell": 1}}, "RPA+rSE against CCSD(T)-corrected": {"on_each_member's_sign": {"agree": 2, "disagree": 0}, "on_each_pair's_order": {"agree": 1, "disagree": 0}, "mean_difference": -0.105, "mean_absolute_difference_as_percent_of_the_mean_size": 26.3, "mean_absolute_difference_in_changes_between_members_as_percent_of_their_mean_size": 250.0}, "RPA against CCSD(T)-corrected": {"on_each_member's_sign": {"agree": 2, "disagree": 0}, "on_each_pair's_order": {"agree": 0, "disagree": 0, "too_close_to_tell": 1}, "mean_difference": 0.085, "mean_absolute_difference_as_percent_of_the_mean_size": 21.2, "mean_absolute_difference_in_changes_between_members_as_percent_of_their_mean_size": 83.3}, "r²SCAN+rVV10 against CCSD(T)-corrected": {"on_each_member's_sign": {"agree": 2, "disagree": 0}, "on_each_pair's_order": {"agree": 1, "disagree": 0}, "mean_difference": -0.115, "mean_absolute_difference_as_percent_of_the_mean_size": 28.8, "mean_absolute_difference_in_changes_between_members_as_percent_of_their_mean_size": 116.7}, "rev-vdW-DF2 against CCSD(T)-corrected": {"on_each_member's_sign": {"agree": 2, "disagree": 0}, "on_each_pair's_order": {"agree": 1, "disagree": 0}, "mean_difference": -0.01, "mean_absolute_difference_as_percent_of_the_mean_size": 2.5, "mean_absolute_difference_in_changes_between_members_as_percent_of_their_mean_size": 33.3}, "RPBE-D3 against CCSD(T)-corrected": {"on_each_member's_sign": {"agree": 2, "disagree": 0}, "on_each_pair's_order": {"agree": 0, "disagree": 0, "too_close_to_tell": 1}, "mean_difference": 0.025, "mean_absolute_difference_as_percent_of_the_mean_size": 11.3, "mean_absolute_difference_in_changes_between_members_as_percent_of_their_mean_size": 150.0}, "HSE06-D3 against CCSD(T)-corrected": {"on_each_member's_sign": {"agree": 2, "disagree": 0}, "on_each_pair's_order": {"agree": 0, "disagree": 0, "too_close_to_tell": 1}, "mean_difference": -0.085, "mean_absolute_difference_as_percent_of_the_mean_size": 21.2, "mean_absolute_difference_in_changes_between_members_as_percent_of_their_mean_size": 83.3}, "ωB97M-V against CCSD(T)-corrected": {"on_each_member's_sign": {"agree": 2, "disagree": 0}, "on_each_pair's_order": {"agree": 1, "disagree": 0}, "mean_difference": -0.155, "mean_absolute_difference_as_percent_of_the_mean_size": 38.8, "mean_absolute_difference_in_changes_between_members_as_percent_of_their_mean_size": 183.3}}}]}